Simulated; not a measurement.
{"material": "P6/mmm NdGa₂(10-11) on Cmce FeSi₂(110)", "family": "metals on semiconductors and insulators", "design": {"substrate": "FeSi2", "film": "NdGa2", "fit": 1}, "method": "One abrupt interface between two stoichiometric slabs in vacuum, at 0 K, with the film strained to the substrate. Indices are on the axes of each space group's standard setting. Each crystal was relaxed beforehand in r²SCAN+rVV10 in VASP. The learned potential PET-MAD ranked its faces and endings, and with D3 chose the arrangement, and but for magnetic metals and some other magnets set the film's thinning and inner displacements and each slab's far face, which DFT holds as they are. r²SCAN+rVV10 in our DFT code (PAW, 480 eV, dipole correction) relaxed up to 6 Å on each side of the interface, and the same atoms of each slab alone, for up to three pairs of endings. The values are those of the pair with the highest work of separation less the cost of its two cuts, which is the potential's less what the bare slabs gain in DFT. Band edges are those of the unstrained bulk crystals in HSE06, plus any spin–orbit shift from r²SCAN in VASP, lined up by the atoms' potentials in each slab's middle, and followed to the interface along any field there.", "check_against_measurements": {"summary": "The barriers were compared with published measurements on 249 pairs, whatever face was measured and with a pair's two barriers related by its measured gap, and were 0.45 eV off for electrons and 0.53 for holes (root mean square), with the largest misses on wide gaps. Their differences between two substrates under one metal beat predicting none, though for electrons only narrowly without the gaps of over 5 eV, but those between two metals on one substrate didn't: they were 0.44 eV off against 0.38, though 70% of those measured at 0.2 eV or more had the right sign. The works were compared with those of 62 pairs, mostly from liquid drops on ceramics or glass and then raised by 28% (the median by which the solid metals' calculated surface energies exceed their liquids' measured surface tensions), and were 0.76 J/m² too high on average, most of all on nitrides, SiC and diamond, and their differences were worse than predicting none (1.04 against 0.54 J/m²). The dipole is unchecked. Where two metals' barriers were calculated to differ by 0.65 eV or more, the measured difference was typically a third of that, so a ranking of metals is the calculation's, and may not hold in real contacts. The 25 electron barriers that were calculated at 0.6 eV or less, with 1.5 eV or more for holes, were 0.5 eV too low on average. About a fifth of the library was added after this comparison: most of its magnets, ordered alloys and semimetals, every crystal of over 24 atoms, and those with Pr, Nd or a noble gas. Eleven electron barriers with those metals, seven of them Cr's, were then 0.77 eV off, or 0.43 without Cr on BN, which was 2.2 eV too low. Three more were stopped unfinished.", "properties": {"electron barrier": {"bar": "missed, with an error in a change of substrate of 0.63 eV, against a bar of 0.40 and 1.31 for predicting no change", "least_change_taken_as_resolved": "0.65 eV"}, "hole barrier": {"bar": "missed, with an error in a change of substrate of 0.80 eV, against a bar of 0.40 and 1.71 for predicting no change", "least_change_taken_as_resolved": "0.8 eV"}}, "failed": {"a barrier's change between two metals on one substrate": "an error of 0.44 eV, against a bar of 0.40 and 0.38 for predicting no change", "work of separation": "an error in a change of 1.04 J/m², against a bar of 0.45 and 0.54 for predicting no change"}}, "known_limit": "Against measurements of liquid metals on crystals with a gap, this method's works of separation did worse than predicting no change. They are those of ideal, clean faces, and can be many times the measured ones, above all on diamond, SiC and nitrides.", "warnings": ["The 4f electrons of Nd are held in the core, as for a trivalent atom, by pslibrary's PAW files with an added f projector that was set by agreement with VASP.", "Nothing tests how far the two crystals would react in time, or whether this interface could be grown. Other faces, endings or oxygen contents can give very different values."], "caution": "Some of these results are doubtful; see the notes after them.", "substrate": {"formula": "FeSi2", "space_group": "Cmce", "lattice_lengths_A": [9.8, 7.695, 7.743], "face": "(110)", "cells_in_the_ending": 1, "outer_planes_before_relaxing": "Si₂, FeSi₂ at 0.5 Å, Fe at 0.8 Å, Fe₂Si at 1.4 Å", "on_the_relaxed_bare_face": "each element's outermost atom lies at a depth of 0.0 Å for Si and 0.5 Å for Fe", "hse06_gap_eV": 1.62, "r2scan_rvv10_gap_without_spin_orbit_coupling_eV": 0.97, "spin_orbit_coupling_included": false, "bare_ionisation_energy_eV": 5.36, "bare_electron_affinity_eV": 3.74}, "film": {"formula": "NdGa2", "space_group": "P6/mmm", "lattice_lengths_A": [4.232, 4.232, 4.293], "face": "(10-11)", "cells_in_the_ending": 1, "outer_planes_before_relaxing": "Ga, Nd at 0.5 Å, Ga at 0.9 Å, Ga at 2.8 Å", "on_the_relaxed_bare_face": "each element's outermost atom lies at a depth of 0.0 Å for Ga and 0.3 Å for Nd", "note": "The lattice lengths are the unstrained crystal's, and the bare levels the strained film's.", "bare_work_function_eV": 3.93}, "fit": "4 cells of NdGa₂(10-11) on 2 of FeSi₂(110), with [2-1-1-3] along [1-10], in 96.5 Å² and 252 atoms; the film is strained by +3.4% and −2.3% in the plane and −0.1% along its normal", "values": {"electron_barrier_eV": 1.13, "hole_barrier_eV": 0.49, "work_of_separation_J_per_m2": 2.44, "shortest_distance_across_A": 2.44, "interface_dipole_eV": -0.95}, "standard_errors": {}, "definitions": {"electron_barrier_eV": "The substrate's conduction edge less the Fermi level.", "hole_barrier_eV": "The Fermi level less the substrate's valence edge.", "work_of_separation_J_per_m2": "The energy to part the interface into two relaxed slabs, with the film still strained.", "shortest_distance_across_A": "The shortest distance between an atom of the substrate and one of the film.", "interface_dipole_eV": "How far joining raises the film's levels against the substrate's, from where a common vacuum level puts them."}, "search": ["the learned potential PET-MAD, with D3's dispersion, relaxed 32 placings, and has a work of separation of 2.52 J/m² for this one", "FeSi₂ ends, before relaxing and in one cell of its face, in Si₂, FeSi₂ at 0.5 Å, Fe at 0.8 Å, Fe₂Si at 1.4 Å", "NdGa₂ ends, before relaxing and in one cell of its face, in Ga, Nd at 0.5 Å, Ga at 0.9 Å, Ga at 2.8 Å", "the potential has no spin, and was given La in place of Nd"], "other_endings": [], "bonding": "shortest distance across 2.44 Å (Ga–Si, the film's atom first); contacts within 1.17 times their covalent radii and 0.7 Å of both atoms' shortest: Ga–Si 8.3 per nm² at 2.44–2.71 Å, Ga–Fe 6.2 per nm² at 2.50–2.89 Å, Nd–Si 9.3 per nm² at 2.81–3.41 Å, Nd–Fe 3.1 per nm² at 2.95–3.37 Å", "structure": {"cell_A": [[6.23, 0.0, 0.0], [0.0, 15.486, 0.0], [0.0, 0.0, 50.4]], "symbols": "Si Si Si Si Fe Fe Fe Fe Si Si Si Si Si Si Si Si Fe Fe Fe Fe Si Si Si Si Si Si Si Si Fe Fe Fe Fe Si Si Si Si Si Si Si Si Fe Fe Fe Fe Si Si Si Si Si Si Si Si Fe Fe Fe Fe Si Si Si Si Si Si Si Si Fe Fe Fe Fe Si Si Si Si Si Si Si Si Fe Fe Fe Fe Si Si Si Si Si Si Si Si Fe Fe Fe Fe Si Si Si Si Si Si Si Si Fe Fe Fe Fe Si Si Si Si Si Si Si Si Fe Fe Fe Fe Si Si Si Si Si Si Si Si Fe Fe Fe Fe Si Si Si Si Si Si Si Si Fe Fe Fe Fe Si Si Si Si Si Si Si Si Fe Fe Fe Fe Si Si Si Si Si Si Si Si Fe Fe Fe Fe Si Si Si Si Si Si Si Si Fe Fe Fe Fe Si Si Si Si Si Si Si Si Fe Fe Fe Fe Si Si Si Si Ga Nd Ga Ga Nd Ga Ga Nd Ga Ga Nd Ga Ga Nd Ga Ga Nd Ga Ga Nd Ga Ga Nd Ga Ga Nd Ga Ga Nd Ga Ga Nd Ga Ga Nd Ga Ga Nd Ga Ga Nd Ga Ga Nd Ga Ga Nd Ga Ga Nd Ga Ga Nd Ga Ga Nd Ga Ga Nd Ga", "substrate_atoms": 192, "positions_from_the_learned_potential_A": [[4.79, 2.15, 6.88], [1.73, 3.49, 6.92], [2.01, 7.4, 7.08], [5.18, 5.65, 7.21], [0.63, 1.52, 7.48], [4.27, 0.04, 7.6], [3.74, 3.92, 7.95], [1.19, 5.39, 8.07], [2.83, 1.77, 8.2], [6.02, 3.58, 8.38], [0.03, 7.35, 8.62], [3.28, 6.03, 8.74], [0.87, 1.77, 9.75], [4.13, 0.38, 9.85], [4.34, 4.26, 10.13], [1.3, 5.98, 10.27], [2.97, 2.41, 10.45], [0.38, 3.87, 10.59], [6.11, 15.48, 10.97], [3.51, 6.28, 11.11], [5.2, 2.11, 11.24], [2.15, 0.37, 11.39], [2.37, 4.25, 11.68], [5.62, 5.63, 11.77], [3.25, 2.11, 12.76], [0.27, 3.49, 12.86], [0.49, 7.36, 13.14], [3.67, 5.63, 13.3], [5.35, 1.45, 13.43], [2.76, 0.0, 13.57], [2.25, 3.87, 13.98], [5.89, 5.32, 14.12], [1.34, 1.76, 14.25], [4.52, 3.49, 14.41], [4.74, 7.36, 14.69], [1.77, 5.99, 14.79], [5.62, 1.76, 15.79], [2.64, 0.38, 15.88], [2.87, 4.26, 16.17], [6.04, 5.99, 16.32], [1.5, 2.42, 16.46], [5.14, 3.87, 16.6], [4.63, 0.0, 17.0], [2.04, 6.29, 17.15], [3.72, 2.11, 17.28], [0.67, 0.38, 17.44], [0.89, 4.26, 17.72], [4.14, 5.63, 17.82], [1.77, 2.11, 18.81], [5.02, 3.49, 18.91], [5.24, 7.36, 19.19], [2.19, 5.63, 19.35], [3.87, 1.45, 19.48], [1.29, 0.0, 19.63], [0.77, 3.87, 20.03], [4.41, 5.32, 20.17], [6.1, 1.76, 20.31], [3.04, 3.49, 20.46], [3.27, 7.36, 20.75], [0.29, 5.99, 20.84], [4.14, 1.76, 21.84], [1.17, 0.38, 21.94], [1.39, 4.26, 22.22], [4.57, 5.99, 22.38], [0.02, 2.42, 22.51], [3.66, 3.87, 22.65], [3.15, 0.0, 23.06], [0.56, 6.29, 23.2], [2.24, 2.11, 23.33], [5.42, 0.38, 23.49], [5.64, 4.26, 23.77], [2.67, 5.63, 23.87], [0.28, 2.11, 24.85], [3.54, 3.5, 24.94], [3.75, 7.38, 25.24], [0.7, 5.65, 25.39], [2.39, 1.46, 25.51], [6.04, 0.01, 25.67], [5.51, 3.88, 26.03], [2.91, 5.34, 26.21], [4.61, 1.77, 26.34], [1.56, 3.49, 26.46], [1.75, 7.38, 26.8], [5.01, 6.0, 26.86], [2.63, 1.72, 27.86], [5.93, 0.38, 27.95], [6.11, 4.23, 28.18], [3.03, 6.02, 28.42], [4.71, 2.38, 28.54], [2.15, 3.82, 28.6], [1.7, 15.47, 29.12], [5.26, 6.27, 29.16], [0.66, 2.11, 29.32], [4.02, 0.39, 29.56], [4.13, 4.28, 29.63], [1.09, 5.45, 29.86], [4.79, 9.9, 6.88], [1.73, 11.23, 6.92], [2.01, 15.14, 7.08], [5.18, 13.39, 7.21], [0.63, 9.26, 7.48], [4.27, 7.78, 7.6], [3.74, 11.66, 7.95], [1.19, 13.14, 8.07], [2.83, 9.51, 8.2], [6.02, 11.32, 8.38], [0.03, 15.09, 8.62], [3.28, 13.77, 8.74], [0.87, 9.51, 9.75], [4.13, 8.12, 9.85], [4.34, 12.0, 10.13], [1.3, 13.72, 10.27], [2.97, 10.15, 10.45], [0.38, 11.61, 10.59], [6.11, 7.74, 10.97], [3.51, 14.02, 11.11], [5.2, 9.86, 11.24], [2.15, 8.12, 11.39], [2.37, 12.0, 11.68], [5.62, 13.37, 11.77], [3.25, 9.86, 12.76], [0.27, 11.23, 12.86], [0.49, 15.1, 13.14], [3.67, 13.37, 13.3], [5.35, 9.19, 13.43], [2.76, 7.74, 13.57], [2.25, 11.61, 13.98], [5.89, 13.07, 14.12], [1.34, 9.5, 14.25], [4.52, 11.23, 14.41], [4.74, 15.1, 14.69], [1.77, 13.73, 14.79], [5.62, 9.5, 15.79], [2.64, 8.13, 15.88], [2.87, 12.0, 16.17], [6.04, 13.73, 16.32], [1.5, 10.16, 16.46], [5.14, 11.61, 16.6], [4.63, 7.74, 17.0], [2.04, 14.03, 17.15], [3.72, 9.86, 17.28], [0.67, 8.13, 17.44], [0.89, 12.0, 17.72], [4.14, 13.37, 17.82], [1.77, 9.86, 18.81], [5.02, 11.23, 18.91], [5.24, 15.1, 19.19], [2.19, 13.37, 19.35], [3.87, 9.19, 19.48], [1.29, 7.74, 19.63], [0.77, 11.61, 20.03], [4.41, 13.07, 20.17], [6.1, 9.5, 20.31], [3.04, 11.23, 20.46], [3.27, 15.1, 20.75], [0.29, 13.73, 20.84], [4.14, 9.5, 21.84], [1.17, 8.13, 21.94], [1.39, 12.0, 22.22], [4.57, 13.73, 22.38], [0.02, 10.16, 22.51], [3.66, 11.61, 22.65], [3.15, 7.74, 23.06], [0.56, 14.03, 23.2], [2.24, 9.86, 23.33], [5.42, 8.13, 23.49], [5.64, 12.0, 23.77], [2.67, 13.37, 23.87], [0.28, 9.85, 24.85], [3.54, 11.23, 24.94], [3.77, 15.12, 25.23], [0.73, 13.38, 25.38], [2.38, 9.2, 25.54], [6.02, 7.75, 25.67], [5.52, 11.61, 26.03], [2.93, 13.07, 26.19], [4.6, 9.52, 26.37], [1.57, 11.23, 26.48], [1.8, 15.11, 26.78], [5.06, 13.72, 26.83], [2.62, 9.46, 27.9], [5.87, 8.12, 27.98], [6.09, 11.92, 28.19], [3.15, 13.75, 28.37], [4.72, 10.12, 28.58], [2.2, 11.58, 28.63], [1.59, 7.69, 29.16], [5.32, 14.01, 29.09], [0.7, 9.87, 29.38], [3.89, 8.18, 29.61], [4.18, 12.08, 29.8], [1.18, 13.32, 29.58], [0.25, 9.39, 43.52], [3.1, 10.55, 43.24], [0.05, 11.69, 42.73], [2.97, 8.4, 40.99], [6.17, 9.5, 40.29], [3.11, 10.57, 39.89], [1.6, 11.11, 37.99], [3.16, 8.35, 37.51], [0.05, 9.46, 37.05], [4.83, 9.93, 35.08], [1.64, 11.05, 34.54], [3.17, 8.36, 34.13], [1.86, 8.86, 31.7], [4.88, 10.02, 31.89], [1.56, 11.37, 31.22], [4.92, 5.52, 43.52], [1.55, 6.68, 43.24], [4.72, 7.82, 42.73], [1.41, 4.52, 40.99], [4.61, 5.63, 40.29], [1.55, 6.7, 39.89], [0.04, 7.24, 37.99], [1.6, 4.48, 37.51], [4.72, 5.59, 37.05], [3.27, 6.15, 35.14], [0.15, 7.23, 34.56], [1.74, 4.5, 34.23], [0.23, 4.96, 32.27], [3.38, 6.12, 31.85], [6.19, 7.28, 31.23], [3.36, 1.65, 43.52], [6.22, 2.81, 43.24], [3.17, 3.95, 42.73], [6.08, 0.65, 40.99], [3.05, 1.76, 40.29], [6.22, 2.83, 39.89], [4.71, 3.37, 37.99], [0.05, 0.61, 37.51], [3.17, 1.72, 37.05], [1.72, 2.28, 35.14], [4.93, 3.43, 34.62], [0.15, 0.61, 34.29], [4.53, 1.13, 32.73], [2.16, 2.52, 31.68], [5.33, 2.83, 31.19], [1.8, 13.26, 43.52], [4.66, 14.42, 43.24], [1.61, 0.08, 42.73], [4.52, 12.27, 40.99], [1.5, 13.37, 40.29], [4.67, 14.45, 39.89], [3.15, 14.98, 37.99], [4.72, 12.22, 37.51], [1.61, 13.34, 37.05], [0.13, 13.81, 35.15], [3.15, 14.92, 34.73], [4.66, 12.23, 34.34], [3.3, 12.72, 32.29], [6.05, 14.06, 31.95], [2.73, 15.03, 31.53]], "relaxed_positions_A": [[4.79, 2.15, 6.88], [1.73, 3.49, 6.92], [2.01, 7.4, 7.08], [5.18, 5.65, 7.21], [0.63, 1.52, 7.48], [4.27, 0.04, 7.6], [3.74, 3.92, 7.95], [1.19, 5.39, 8.07], [2.83, 1.77, 8.2], [6.02, 3.58, 8.38], [0.03, 7.35, 8.62], [3.28, 6.03, 8.74], [0.87, 1.77, 9.75], [4.13, 0.38, 9.85], [4.34, 4.26, 10.13], [1.3, 5.98, 10.27], [2.97, 2.41, 10.45], [0.38, 3.87, 10.59], [6.11, 15.48, 10.97], [3.51, 6.28, 11.11], [5.2, 2.11, 11.24], [2.15, 0.37, 11.39], [2.37, 4.25, 11.68], [5.62, 5.63, 11.77], [3.25, 2.11, 12.76], [0.27, 3.49, 12.86], [0.49, 7.36, 13.14], [3.67, 5.63, 13.3], [5.35, 1.45, 13.43], [2.76, 0.0, 13.57], [2.25, 3.87, 13.98], [5.89, 5.32, 14.12], [1.34, 1.76, 14.25], [4.52, 3.49, 14.41], [4.74, 7.36, 14.69], [1.77, 5.99, 14.79], [5.62, 1.76, 15.79], [2.64, 0.38, 15.88], [2.87, 4.26, 16.17], [6.04, 5.99, 16.32], [1.5, 2.42, 16.46], [5.14, 3.87, 16.6], [4.63, 0.0, 17.0], [2.04, 6.29, 17.15], [3.72, 2.11, 17.28], [0.67, 0.38, 17.44], [0.89, 4.26, 17.72], [4.14, 5.63, 17.82], [1.77, 2.11, 18.81], [5.02, 3.49, 18.91], [5.24, 7.36, 19.19], [2.19, 5.63, 19.35], [3.87, 1.45, 19.48], [1.29, 0.0, 19.63], [0.77, 3.87, 20.03], [4.41, 5.32, 20.17], [6.1, 1.76, 20.31], [3.04, 3.49, 20.46], [3.27, 7.36, 20.75], [0.29, 5.99, 20.84], [4.14, 1.76, 21.84], [1.17, 0.38, 21.94], [1.39, 4.26, 22.22], [4.57, 5.99, 22.38], [0.02, 2.42, 22.51], [3.66, 3.87, 22.65], [3.15, 0.0, 23.06], [0.56, 6.29, 23.2], [2.24, 2.11, 23.33], [5.42, 0.38, 23.49], [5.64, 4.26, 23.77], [2.67, 5.63, 23.87], [0.29, 2.12, 24.86], [3.53, 3.49, 24.96], [3.75, 7.37, 25.25], [0.7, 5.64, 25.4], [2.4, 1.45, 25.54], [6.06, 0.01, 25.69], [5.51, 3.88, 26.07], [2.92, 5.34, 26.23], [4.61, 1.76, 26.36], [1.56, 3.48, 26.5], [1.76, 7.37, 26.83], [5.01, 6.0, 26.89], [2.65, 1.73, 27.91], [5.95, 0.38, 28.0], [6.12, 4.23, 28.23], [3.03, 6.02, 28.45], [4.74, 2.4, 28.57], [2.17, 3.84, 28.65], [1.72, 15.47, 29.18], [5.26, 6.28, 29.2], [0.68, 2.13, 29.37], [4.04, 0.4, 29.59], [4.14, 4.29, 29.66], [1.09, 5.48, 29.86], [4.79, 9.9, 6.88], [1.73, 11.23, 6.92], [2.01, 15.14, 7.08], [5.18, 13.39, 7.21], [0.63, 9.26, 7.48], [4.27, 7.78, 7.6], [3.74, 11.66, 7.95], [1.19, 13.14, 8.07], [2.83, 9.51, 8.2], [6.02, 11.32, 8.38], [0.03, 15.09, 8.62], [3.28, 13.77, 8.74], [0.87, 9.51, 9.75], [4.13, 8.12, 9.85], [4.34, 12.0, 10.13], [1.3, 13.72, 10.27], [2.97, 10.15, 10.45], [0.38, 11.61, 10.59], [6.11, 7.74, 10.97], [3.51, 14.02, 11.11], [5.2, 9.86, 11.24], [2.15, 8.12, 11.39], [2.37, 12.0, 11.68], [5.62, 13.37, 11.77], [3.25, 9.86, 12.76], [0.27, 11.23, 12.86], [0.49, 15.1, 13.14], [3.67, 13.37, 13.3], [5.35, 9.19, 13.43], [2.76, 7.74, 13.57], [2.25, 11.61, 13.98], [5.89, 13.07, 14.12], [1.34, 9.5, 14.25], [4.52, 11.23, 14.41], [4.74, 15.1, 14.69], [1.77, 13.73, 14.79], [5.62, 9.5, 15.79], [2.64, 8.13, 15.88], [2.87, 12.0, 16.17], [6.04, 13.73, 16.32], [1.5, 10.16, 16.46], [5.14, 11.61, 16.6], [4.63, 7.74, 17.0], [2.04, 14.03, 17.15], [3.72, 9.86, 17.28], [0.67, 8.13, 17.44], [0.89, 12.0, 17.72], [4.14, 13.37, 17.82], [1.77, 9.86, 18.81], [5.02, 11.23, 18.91], [5.24, 15.1, 19.19], [2.19, 13.37, 19.35], [3.87, 9.19, 19.48], [1.29, 7.74, 19.63], [0.77, 11.61, 20.03], [4.41, 13.07, 20.17], [6.1, 9.5, 20.31], [3.04, 11.23, 20.46], [3.27, 15.1, 20.75], [0.29, 13.73, 20.84], [4.14, 9.5, 21.84], [1.17, 8.13, 21.94], [1.39, 12.0, 22.22], [4.57, 13.73, 22.38], [0.02, 10.16, 22.51], [3.66, 11.61, 22.65], [3.15, 7.74, 23.06], [0.56, 14.03, 23.2], [2.24, 9.86, 23.33], [5.42, 8.13, 23.49], [5.64, 12.0, 23.77], [2.67, 13.37, 23.87], [0.28, 9.85, 24.87], [3.54, 11.22, 24.96], [3.78, 15.11, 25.24], [0.73, 13.37, 25.4], [2.38, 9.19, 25.56], [6.03, 7.75, 25.69], [5.52, 11.61, 26.06], [2.95, 13.07, 26.21], [4.61, 9.5, 26.39], [1.58, 11.22, 26.52], [1.81, 15.1, 26.81], [5.06, 13.73, 26.86], [2.63, 9.46, 27.94], [5.88, 8.12, 28.02], [6.11, 11.92, 28.22], [3.17, 13.74, 28.41], [4.74, 10.13, 28.62], [2.22, 11.58, 28.68], [1.61, 7.69, 29.2], [5.34, 14.03, 29.14], [0.7, 9.87, 29.42], [3.91, 8.18, 29.64], [4.22, 12.08, 29.85], [1.19, 13.32, 29.58], [0.31, 9.36, 43.39], [3.17, 10.52, 43.12], [0.12, 11.66, 42.6], [3.04, 8.36, 40.86], [6.24, 9.47, 40.16], [3.18, 10.54, 39.76], [1.67, 11.08, 37.86], [3.23, 8.32, 37.39], [0.12, 9.43, 36.92], [4.83, 9.91, 35.07], [1.68, 11.04, 34.51], [3.2, 8.34, 34.09], [1.84, 8.86, 31.83], [4.86, 10.01, 31.91], [1.53, 11.34, 31.28], [4.99, 5.49, 43.39], [1.61, 6.65, 43.12], [4.79, 7.79, 42.6], [1.48, 4.49, 40.86], [4.68, 5.6, 40.16], [1.62, 6.67, 39.76], [0.11, 7.21, 37.86], [1.67, 4.45, 37.39], [4.79, 5.56, 36.92], [3.31, 6.12, 35.08], [0.16, 7.2, 34.5], [1.81, 4.47, 34.16], [0.26, 4.95, 32.29], [3.37, 6.14, 31.85], [6.2, 7.27, 31.29], [3.43, 1.62, 43.39], [6.29, 2.77, 43.12], [3.23, 3.92, 42.6], [6.15, 0.62, 40.86], [3.12, 1.73, 40.16], [6.29, 2.8, 39.76], [4.78, 3.34, 37.86], [0.11, 0.58, 37.39], [3.24, 1.69, 36.92], [1.74, 2.25, 35.09], [4.91, 3.38, 34.57], [0.2, 0.59, 34.2], [4.59, 1.05, 32.65], [2.16, 2.47, 31.73], [5.33, 2.88, 31.25], [1.87, 13.23, 43.39], [4.73, 14.39, 43.12], [1.68, 0.05, 42.6], [4.59, 12.24, 40.86], [1.56, 13.34, 40.16], [4.73, 14.41, 39.76], [3.22, 14.95, 37.86], [4.79, 12.19, 37.39], [1.68, 13.3, 36.92], [0.13, 13.82, 35.11], [3.23, 14.9, 34.66], [4.77, 12.18, 34.26], [3.31, 12.7, 32.33], [6.11, 13.94, 31.99], [2.74, 15.01, 31.56]], "largest_force_eV_per_A": 0.035}, "notes_on_the_results": {"warnings": ["The slab of FeSi₂ carries a field, by which its levels are put 0.19 eV lower at the interface than in its middle. The values are less sure for that.", "Alone, the slab of FeSi₂ has states deep in its gap, as a face that isn't fully reconstructed does. Its bare levels, the dipole and the work may therefore be far from a real surface's, and so may the line-up where the crystals hardly bond."]}, "run_times": ["structure search with the learned potential PET-MAD and D3 (252 atoms): 401 s on 16 vCPUs (Intel Xeon).", "r²SCAN+rVV10 potentials and edges of a bulk crystal in our DFT code (24 atoms): 9 s on 16 vCPUs (AMD EPYC).", "HSE06 band edges of a bulk crystal in our DFT code (24 atoms): 19 s on 16 vCPUs (AMD EPYC).", "r²SCAN+rVV10 relaxation of a slab in our DFT code, 3 runs (60 to 252 atoms): 313 to 1,852 s each on 16 vCPUs (Intel Xeon).", "r²SCAN+rVV10 single point of a slab in our DFT code (252 atoms): 351 s on 60 vCPUs (Intel Xeon).", "r²SCAN+rVV10 single point of a slab in our DFT code, 2 runs (60 to 192 atoms): 84 to 272 s each on 16 vCPUs (Intel Xeon)."]}